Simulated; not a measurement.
{"reaction": "W(CH3)6 + SiCl2 → W(SiCl2CH3)(CH3)5", "what": "Insertion in the gas: SiCl2 inserts into the W–CH3 bond.", "about": "One reaction of two uncharged molecules in the gas. The first is a precursor for atomic layer or chemical vapour deposition, a fragment of one or the product of its earlier exchanges, and the other a co-reactant, etchant, by-product or radical that it may meet. Such reactions run where doses overlap, and are only analogues of those on a surface. The reaction was listed by rule, so the same pair may react faster in another way, and its molecules may never have been made. Each is taken as a monomer, though some, such as BH3 and many of Al's, dimerise. Formulas show which atoms are joined, and no multiple bonds.", "method": {"program": "PySCF 2.15.1, in Gaussian basis sets with density fitting. Elements beyond Kr have scalar-relativistic core potentials, and lighter ones no relativity.", "search": "The learned potential OrbMol-v2 searched each molecule's shapes, conformers and spins. It sought the path from random guesses with the bonds half made, and by drawing the free molecules together, and followed each saddle down on both sides. Isomers of one complex are taken to interconvert freely.", "structures": "The lowest few forms of each molecule and the lowest path's saddles were relaxed in ωB97X-D3(BJ), in def2-TZVP with def2-SVP on C and H. So were that path's intermediates, and the reactants' complex and the deepest one where the potential binds them by over 34 kJ/mol, in one whole spin. That functional also gave the harmonic vibrations (by finite differences), the dipoles, the Mayer bond orders and the Hirshfeld charges, whose free atoms are spherical, spin-restricted Hartree–Fock ones. A structure that is marked as repeated is ωB97X-V's instead, as are its vibrations.", "energies": "Single points on those structures in def2-TZVPD, with no counterpoise correction. ωB97M-V is the main method, and each molecule has the spin that is lowest in it. Open shells are unrestricted, and so is a singlet saddle, pair's complex or molecule with a partly filled d shell, where ωB97X-D3(BJ) finds that lower. Those states were tested for stability only in that functional, from which the others start. The d⁰ molecules of Cr, Ru and Os were tested too, unless a doubt says otherwise, but are taken as open shells only where all four functionals prefer that by 8 kJ/mol or more, since exact exchange favours it. Other singlet molecules are restricted and untested. r²SCAN has no exact exchange, and usually puts barriers too low. Spin–orbit coupling is left out, but for the levels of free O, OH and halogen atoms, which are from separate first-order PBE0 runs in our DFT code.", "thermal_terms": "Ideal gases at 1 bar, of rigid rotors with unscaled harmonic vibrations, each in one conformer. The entropy of modes under about 100 cm⁻¹ is damped by Grimme's formula. All the methods share these terms.", "rates": "Transition-state theory from the free reactants over each saddle, with Eckart's tunnelling. That is in series with their meeting, as hard spheres 5 Å across, and with the products' parting, by detailed balance with such a meeting (or for a single product, with its falling apart at kT/h). They're forward rates, in the limit of high pressure, with any complex in a steady state. An error of 10 kJ/mol changes one eightfold at 300 °C. The shared entropies' error can be tenfold too, and isn't in the spread."}, "known_errors": ["Against measurements on small molecules, ωB97M-V missed three of our five marks. Its reaction enthalpies are off by 7 kJ/mol on average (8%) in 27 cases with no transition metal, which passed, and by 20 (24%) in 14 with one, which missed. Its 16 rates of abstraction are off threefold on average, which passed. Its 12 other rates are off twentyfold, and their changes between like cases by 106%, which missed. The worst are its only two of transition metals: Ti(NMe2)4 with NH3 is ten million times too slow, for no known reason, and Fe(CO)4 with H2, which changes spin, 20,000 times too fast. Its 20 activation energies are off by 7 kJ/mol (42%), which missed. In that order CCSD(T), which lacks that Ti case, is off by 6%, 16%, elevenfold, eightfold and 21%. Four more cases have no calculated rate. Nearly all the rates are of silanes and germanes, and none is of Mo, W, Ru, Rh or Ir, nor of an exchange between centres, a silylation, an addition to an oxo or a transfer of O.", "In 47 random cases with a rate, most of them small, a separate search from other random starts gave one over ten times higher in 1 (2%), by 300,000 times, and over ten times lower in 2.", "DFT refines only the potential's lowest saddle for a stage, unless that fails. "], "molecules": {"W(CH3)6": {"spin": "singlet", "reacting_bonds": ["W–C 2.13 Å, order 1.09"], "charges_e": ["W +0.64"], "dipole_D": 1.19, "symmetry_number": 3}, "SiCl2": {"spin": "singlet", "dipole_D": 0.89, "symmetry_number": 2}, "W(SiCl2CH3)(CH3)5": {"spin": "singlet", "reacting_bonds": ["W–Si 2.49 Å, order 0.93", "Si–C 1.87 Å, order 1.18"], "charges_e": ["W +0.52", "Si +0.26"], "dipole_D": 3.35, "symmetry_number": 1}}, "the_parted_bond_in_the_product": "W–C 4.00 Å, order 0.00", "reaction_enthalpy_at_298_K_kJ_mol": {"ωB97M-V": -219.5, "PW6B95-D3(BJ)": -230.2, "PBE0-D3(BJ)": -244.0, "r²SCAN-D4": -234.7, "range": "24.5 kJ/mol, 11% of their mean size", "signs": "agree"}, "of_which_zero_point_kJ_mol": 9.4, "reaction_entropy_at_298_K_J_mol_K": -179.2, "ωB97M-V_reaction_free_energy_at_1_bar_kJ_mol": {"100 °C": -152.2, "200 °C": -133.7, "300 °C": -115.3, "400 °C": -97.1}, "paths": [{"whole_spin": "singlet", "tries": 128, "path": "The lowest found. A lower one may exist.", "stages": [{"repeated": "So it was repeated in ωB97X-V, which gave any structure and vibrations here.", "saddle_between": "the reactants' complex and the product, by descents on the potential, whose saddle is like this one", "imaginary_mode_cm-1": "82i", "enthalpy_over_the_free_reactants_at_298_K_kJ_mol": {"ωB97M-V": -8.2, "PW6B95-D3(BJ)": -16.1, "PBE0-D3(BJ)": -15.4, "r²SCAN-D4": -9.9, "range": "7.9 kJ/mol, 64% of their mean size", "signs": "agree"}, "of_which_zero_point_kJ_mol": 1.9, "entropy_at_298_K_J_mol_K": -178.2, "parting": ["W–C 2.17 Å, order 1.02"], "forming": ["W–Si 3.35 Å, order 0.25", "Si–C 2.91 Å, order 0.09"], "charge_on_the_first_reactants_atoms_e": -0.01, "structure_Å": "W 0.00 0.00 0.00; C 0.18 -2.03 -0.66; H 0.21 -1.98 -1.76; H 1.18 -2.38 -0.33; H -0.57 -2.77 -0.36; C -1.10 1.18 1.48; H -2.07 1.57 1.16; H -0.45 2.04 1.73; H -1.27 0.62 2.42; C 1.39 0.09 1.67; H 1.83 1.09 1.51; H 2.19 -0.65 1.51; H 1.09 0.07 2.73; C 1.68 0.46 -1.25; H 2.10 1.47 -1.09; H 2.46 -0.28 -0.98; H 1.46 0.35 -2.33; C -2.07 -0.54 -0.44; H -2.82 0.26 -0.36; H -2.09 -0.93 -1.48; H -2.37 -1.36 0.23; C -0.70 1.68 -1.17; H -0.66 1.38 -2.24; H 0.00 2.52 -1.03; H -1.72 2.03 -0.95; Cl -0.58 -1.39 4.59; Si -0.35 -2.04 2.63; Cl 1.25 -3.35 2.83"}]}], "rates": {"°C": [100, 200, 300, 400], "log10_rate_constant_cm3_per_molecule_and_s": {"ωB97M-V": [-14.7, -14.8, -14.9, -14.9], "PW6B95-D3(BJ)": [-13.6, -13.9, -14.2, -14.3], "PBE0-D3(BJ)": [-13.7, -14.0, -14.2, -14.4], "r²SCAN-D4": [-14.4, -14.6, -14.7, -14.8], "range": [1.1, 0.9, 0.7, 0.6]}, "ωB97M-V_log10_chance_per_collision": [-5.1, -5.3, -5.4, -5.5], "ωB97M-V_limited_at_300_°C_by": "a saddle", "ωB97M-V_tunnelling_factor_at_the_highest_saddle": [1.0, 1.0, 1.0, 1.0]}, "doubts": ["A single product has to lose its energy in collisions, so at a reactor's low pressure the rate can be far lower, or the product may fall apart in another way.", "Some of these results are doubtful; see the notes after them."], "notes_on_the_results": {"doubts": ["Its highest saddle lies below the free reactants in electronic energy, where transition-state theory overstates the rate. No barrier was sought on the way into the complex before it."]}, "run_times": ["search over shapes, conformers and spins, with the learned potential OrbMol-v2, 2 runs (25 to 28 atoms): 59 to 121 s each on 16 vCPUs (AMD EPYC, Intel Xeon).", "ωB97X-D3(BJ) relaxations and vibrations, and single points in four functionals, in PySCF (25 atoms): 1,721 s on 8 vCPUs (AMD EPYC).", "search over shapes, conformers and spins, with the learned potential OrbMol-v2 (3 atoms): 10 s on 4 vCPUs (AMD EPYC).", "ωB97X-D3(BJ) relaxations and vibrations, and single points in four functionals, in PySCF (3 atoms): 74 s on 4 vCPUs (AMD EPYC).", "ωB97X-D3(BJ) relaxations and vibrations, and single points in four functionals, in PySCF (28 atoms): 2,722 s on 16 vCPUs (AMD EPYC).", "search for a reaction's path, with the learned potential OrbMol-v2, 2 runs (28 atoms): 894 to 1,047 s each on 16 vCPUs (AMD EPYC, Intel Xeon).", "ωB97X-D3(BJ) saddle search and vibrations, and single points in four functionals, in PySCF (28 atoms): 14,266 s on 16 vCPUs (Intel Xeon).", "ωB97X-V saddle search and vibrations, and single points in four functionals, in PySCF (28 atoms): 3,081 s on 32 vCPUs (Intel Xeon)."]}